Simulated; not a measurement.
{"title": "Ordered monolayers of R–COOH (R = octyl) on bare monoclinic HfO₂(001)", "method": "Plane-wave PAW DFT in VASP 6.6.1, at 0 K with no vibrations. rev-vdW-DF2 relaxed the structures, and r²SCAN+rVV10, optB88-vdW and BEEF-vdW are single points on those. The three vdW-DFs use VASP's recommended PAW datasets at 500 eV, and r²SCAN+rVV10 harder ones at 600 eV. The single points have real-space projectors, a dipole correction and on a metal a finer mesh of k-points than the relaxations. Smearing is Gaussian, of 0.15 eV on a metal and otherwise 0.03, and energies are extrapolated to none. At each density, rigid molecules with extended chains were packed from random starts, the learned potential PET-MAD-S with D3 relaxed and varied the best of those, and DFT relaxed the lowest few. The free molecule is the lowest of up to four conformers, with its chain extended. A second search on the potential began from the lowest arrangements of the heads and their protons that it had found with ethyl tails.", "known_errors": "This kind of calculation missed our marks against measured monolayers, each of which was compared at its measured density, or else at the one with the lowest energy per molecule. For 33 layers the change of work function was off by 0.5 to 0.6 eV (69 to 87%, by the functional), mostly too negative, which is about as poor as guessing one value. Only 8 of those were measured from a clean face, and there rev-vdW-DF2 was off by 0.4 eV (56%). The tilts of 22 were off by 23° (109%), mostly too large. The thicknesses of 13 were off by 18%, and the densities of 18 by 19%, both mostly too small. The energies are unchecked. A second, harder search of 55 random layers found a packing over 0.1 eV lower for 3 of them, by up to 0.3 eV (16%). It moved their changes of work function, which depend strongly on the packing, by about 0.14 eV (12%) on average, and by up to 1.6 eV. Finer k-points moved 16 layers' energies by at most 0.02 eV (0.3% on average). The layer is a perfect crystal with at most three molecules in its cell, on a flat face. So small a cell can space the heads unevenly, which overstates a layer's crowding. A real layer has disordered chains, domains and pinholes, and may rebuild the face, as thiolates do on Cu, Ag and Au by binding adatoms. The search started from the stated form of the head, with acidic protons free to move, so another form may be lower. No barrier to forming the layer, or to its falling apart, was calculated. The energies leave out the entropy that a gas loses on binding, and any solvent, so they don't by themselves say which density forms. ", "face": {"name": "bare monoclinic HfO₂(001)", "made": "The slab was cut from the bulk crystal, with 4 trilayers, of which the lowest is held. Its back is bare and relaxed. It keeps the lattice constants of r²SCAN+rVV10, and was relaxed again in each layer's own cell.", "reference": "In some cells the clean face takes another form, which in rev-vdW-DF2 lowers its energy by 0.26 eV per nm², and changes its work function by +0.32 eV. The energies and changes of work function all count from that form, whose gain per area and vacuum level are from runs in one such cell."}, "molecule": {"formula": "C₉H₁₈O₂", "smiles": "OC(=O)CCCCCCCC", "R": "octyl"}, "equation": "R–COOH → RCOO* + H*", "notation": "* marks what is on the face, and a negative energy is downhill from the clean face and the gas. The H* is on one of the face's anions. A tilt is from the face's normal, and the thickness runs from the clean face's highest atom to each molecule's highest, both other than H, and is averaged over the cell's molecules. The change of work function is that of the vacuum level over the face, against that under the slab. It leaves out band bending.", "layers": [{"molecules_per_nm²": 3.79, "area_per_molecule_Å²": 26.4, "molecules_in_the_cell": 1, "k_points": "3×3", "energy_of_the_equation_per_molecule_eV": {"rev-vdW-DF2": -2.89, "r²SCAN+rVV10": -3.18, "optB88-vdW": -3.3, "BEEF-vdW": -2.21}, "energy_per_area_in_rev-vdW-DF2_eV_per_nm²": -11.0, "change_of_work_function_eV": {"rev-vdW-DF2": -2.25, "r²SCAN+rVV10": -2.31, "optB88-vdW": -2.26, "BEEF-vdW": -2.21}, "tilt_of_each_tail_degrees": [50], "thickness_Å": 8.4, "gauche_bonds_within_the_cell's_tails": 0, "each_molecule's_bonds_to_the_face_Å": ["O–Hf 2.25, O–Hf 2.29, O–Hf 2.47"], "packings_relaxed_with_the_potential": 232, "DFT's_other_packings_above_it_eV_per_molecule": [0.02, 0.05], "notes_on_the_results": {"doubts": ["One of the face's O has moved by 0.8 Å under the layer, and the values include that change of the face."]}}, {"molecules_per_nm²": 2.53, "area_per_molecule_Å²": 39.6, "molecules_in_the_cell": 2, "k_points": "2×3", "energy_of_the_equation_per_molecule_eV": {"rev-vdW-DF2": -3.11, "r²SCAN+rVV10": -3.43, "optB88-vdW": -3.51, "BEEF-vdW": -2.52}, "energy_per_area_in_rev-vdW-DF2_eV_per_nm²": -7.9, "change_of_work_function_eV": {"rev-vdW-DF2": -1.94, "r²SCAN+rVV10": -1.97, "optB88-vdW": -1.94, "BEEF-vdW": -1.89}, "tilt_of_each_tail_degrees": [79, 57], "thickness_Å": 5.9, "gauche_bonds_within_the_cell's_tails": 0, "each_molecule's_bonds_to_the_face_Å": ["O–Hf 2.11, O–Hf 2.27", "O–Hf 2.08, O–Hf 2.29"], "packings_relaxed_with_the_potential": 418, "DFT's_other_packings_above_it_eV_per_molecule": [0.07, 0.08, 0.4], "notes_on_the_results": {"doubts": ["One of the face's O has moved by 2.1 Å under the layer, and the values include that change of the face."]}}], "between_the_densities": {"molecules_per_nm²_with_the_lowest_energy_per_molecule": {"rev-vdW-DF2": 2.53, "r²SCAN+rVV10": 2.53, "optB88-vdW": 2.53, "BEEF-vdW": 2.53}, "one_density_is_within_0.05_eV_of_the_lowest_in_every_method": true, "energy_of_each_added_molecule_eV": {"from 2.53 to 3.79 per nm²": {"rev-vdW-DF2": -2.5, "r²SCAN+rVV10": -2.7, "optB88-vdW": -2.9, "BEEF-vdW": -1.6}}, "note": "An added molecule's energy is a small difference between two layers, which magnifies their errors several times."}, "structure_of_one_layer": {"molecules_per_nm²": 3.79, "cell_Å": [[5.089, 0.0, 0.0], [0.0, 5.184, 0.0], [0.0, 0.0, 42.0]], "atoms_Å": ["O 4.04 3.69 1.00 held", "O 1.29 1.03 1.26 held", "Hf 2.81 4.95 1.89 held", "Hf 0.11 2.40 2.10 held", "O 1.55 3.67 2.67 held", "O 3.63 1.30 3.00 held", "O 3.94 3.96 3.57", "O 0.87 1.60 4.00", "Hf 2.48 2.81 4.46", "Hf 4.75 0.22 4.83", "O 1.25 4.18 5.28", "O 3.18 1.30 5.75", "O 3.61 3.85 6.16", "O 0.43 0.96 6.69", "Hf 2.07 4.95 7.11", "Hf 4.31 2.37 7.47", "O 0.87 3.53 7.91", "O 2.77 1.30 8.39", "O 3.19 3.95 8.79", "O 0.01 1.58 9.31", "Hf 1.64 2.74 9.75", "Hf 3.95 0.17 10.13", "O 0.48 4.20 10.56", "O 2.14 0.96 10.89", "O 3.12 3.37 11.33", "C 3.95 2.72 12.12", "O 4.39 1.56 11.90", "C 4.34 3.43 13.39", "C 3.18 3.50 14.39", "C 2.68 2.13 14.85", "C 1.73 2.22 16.05", "C 1.16 0.88 16.49", "C 0.21 0.98 17.68", "C -0.30 -0.37 18.17", "C -1.28 -0.26 19.34", "H 5.20 2.89 13.82", "H 4.67 4.45 13.13", "H 3.52 4.08 15.26", "H 2.35 4.08 13.94", "H 3.54 1.50 15.12", "H 2.17 1.61 14.01", "H 0.90 2.91 15.81", "H 2.27 2.69 16.90", "H 0.64 0.40 15.64", "H 2.00 0.20 16.75", "H 0.71 1.50 18.52", "H -0.66 1.62 17.40", "H -0.79 -0.90 17.33", "H 0.56 -1.00 18.46", "H -2.16 0.35 19.07", "H -0.80 0.22 20.21", "H -1.64 -1.25 19.67", "H 1.44 0.22 10.88"]}, "run_times": ["rev-vdW-DF2 relaxation of a molecule in VASP, with the learned potential PET-MAD-S choosing the steps, 2 runs (29 atoms): 282 to 550 s each on 32 vCPUs (AMD EPYC, Intel Xeon).", "single points of a molecule in VASP, in rev-vdW-DF2, optB88-vdW, BEEF-vdW (29 atoms): 417 s on 32 vCPUs (AMD EPYC).", "single points of a molecule in VASP, in r²SCAN+rVV10 (29 atoms): 352 s on 32 vCPUs (AMD EPYC).", "search over packings with the learned potential PET-MAD-S and D3, 6 runs (35 to 53 atoms): 197 to 382 s each on 16 vCPUs (AMD EPYC, Intel Xeon).", "rev-vdW-DF2 relaxation in VASP, with the learned potential PET-MAD-S choosing the steps, 9 runs (53 to 130 atoms): 154 to 3,454 s each on 32 vCPUs (AMD EPYC, Intel Xeon).", "rev-vdW-DF2 relaxation in VASP, with the learned potential PET-MAD-S choosing the steps, 2 runs (24 atoms): 194 to 455 s each on 16 vCPUs (Intel Xeon).", "single points in VASP, in rev-vdW-DF2, optB88-vdW, BEEF-vdW, 3 runs (53 to 130 atoms): 326 to 1,158 s each on 32 vCPUs (AMD EPYC).", "single points in VASP, in r²SCAN+rVV10, 4 runs (24 to 130 atoms): 206 to 1,416 s each on 32 vCPUs (AMD EPYC, Intel Xeon).", "single points in VASP, in rev-vdW-DF2, with spin, 2 runs (53 to 130 atoms): 244 to 1,261 s each on 32 vCPUs (AMD EPYC).", "single points in VASP, in rev-vdW-DF2, optB88-vdW, BEEF-vdW (24 atoms): 453 s on 16 vCPUs (AMD EPYC).", "search over packings with the learned potential PET-MAD-S and D3, 7 runs (94 to 130 atoms): 722 to 1,386 s each on 32 vCPUs (AMD EPYC, Intel Xeon)."]}